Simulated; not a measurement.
{"series": "A vacancy at the ⟨100⟩ edge dislocation in bcc elements", "what_changes": "the host", "about": "These values are gathered from the members' own records, and the series may have further members that aren't given here. A pair of members is compared in the methods that have both. The methods disagree on it if two put it in opposite orders, each by more than any stated margin, and it's otherwise too close to tell if one is within that margin. Signs are counted likewise. A percentage is null where the mean size is within the margin. Agreement between methods doesn't show that they're right.", "quantities": [{"quantity": "the binding energy at the best place found, in eV (positive for attraction)", "methods_and_checks": ["Plane-wave PAW DFT, on periodic arrays of dislocations 1 to 4 nm apart. PBEsol relaxed the structures, or RPBE those of Fe, Co and Ni, and the other methods are single points. This kind of calculation narrowly missed its check against measurements. r²SCAN gave 9 of 13 bindings within a factor of 1.5 (median error 18%), while H in Al, N in Fe, O in Ta and Ag in Al were 36 to 70% too weak. Differences between like cases had 13 of 16 signs right, but a median error of 53%, where 50% was allowed. That covers only the hosts Al, Fe, Ni, Cu, Ag, Ta and W."], "members": [{"member": "Mo", "PBEsol": 2.52, "r²SCAN": 2.52, "RPBE": 2.3}, {"member": "Ta", "PBEsol": 2.7, "r²SCAN": 2.67, "RPBE": 2.43}, {"member": "W", "PBEsol": 2.87, "r²SCAN": 2.86, "RPBE": 2.63}], "agreement": {"margin": 0.03, "all methods": {"on_each_member's_sign": {"agree": 3, "disagree": 0}, "on_each_pair's_order": {"agree": 3, "disagree": 0}}, "r²SCAN against PBEsol": {"on_each_member's_sign": {"agree": 3, "disagree": 0}, "on_each_pair's_order": {"agree": 3, "disagree": 0}, "mean_difference": -0.0133, "mean_absolute_difference_as_percent_of_the_mean_size": 0.5, "mean_absolute_difference_in_changes_between_members_as_percent_of_their_mean_size": 8.6}, "RPBE against PBEsol": {"on_each_member's_sign": {"agree": 3, "disagree": 0}, "on_each_pair's_order": {"agree": 3, "disagree": 0}, "mean_difference": -0.243, "mean_absolute_difference_as_percent_of_the_mean_size": 9.0, "mean_absolute_difference_in_changes_between_members_as_percent_of_their_mean_size": 14.3}}}]}